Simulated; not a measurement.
{"property": "binding of a point defect to a dislocation", "host": "Ru", "host_structure": "hcp", "dislocation": "basal ⟨a⟩ edge dislocation", "burgers_vector": "1/3⟨11-20⟩, 2.69 Å long", "line": "⟨1-100⟩", "glide_plane": "(0001)", "defect": "Co in place of Ru", "series": ["Substitutes for Ru, and its vacancy, at the basal ⟨a⟩ edge dislocation in Ru, by defect", "Co in place of Ru at the dislocations of Ru, by dislocation", "Substitutional Co at the basal ⟨a⟩ edge dislocation in hcp elements, by host"], "definition": "The defect's energy in the perfect crystal less that at its best place found at the core, each over the same cell without it, so that a positive value means attraction. The defect is defined by the atoms added and removed, and may take any shape.", "cell": "A periodic cell of 744 atoms, 9.3 Å long along the line, has two straight dislocations of opposite sign. Each lies 23 Å from the nearest other, and the cell was strained to cancel its mean normal stresses across the line, which leaves shear stresses of up to 1.7 GPa. Like dislocations repeat every 42 Å on a glide plane, which makes a split or spread core narrower than a lone one. One dislocation takes the defect.", "method": "Plane-wave PAW DFT in our DFT code, at 0 K, with no vibrations or spin–orbit coupling. Every run has a cutoff of 330 eV (the middle of its fade, and below the program's default for many elements), with our DFT code's larger frozen core for Ru, and Gaussian smearing of 0.25 eV. PBEsol relaxed the structures, at its own lattice. The values in r²SCAN and RPBE are single points on those, scaled to each one's own volume. Each supercell's energy follows our DFT code's search for lower electronic states, magnetic ones included. The reference is a perfect supercell of 256 atoms with the same length along the line. Forces are under 0.02 eV/Å, with the atoms over 11 Å across the line from the defect held, on a 1×1×2 k-mesh that is shifted by a quarter step. Half-shifted meshes of 2×2×6 and 3×3×7 in the two cells, run from the same moments with no new search, change PBEsol's binding by +0.00 eV, which is added to each method's value. They also decide between places within 0.08 eV.", "search": "At the core the learned potential PET-OMat made 47 relaxations, from unlike sites and from random leaps. DFT relaxed 6 structures: the lowest of those and some sites picked for their strain or bonding. The perfect crystal was searched likewise, with 1 in DFT.", "known_errors": "This kind of calculation narrowly missed its check against measurements. r²SCAN gave 9 of 13 bindings within a factor of 1.5 (median error 18%), while H in Al, N in Fe, O in Ta and Ag in Al were 36 to 70% too weak. Differences between like cases had 13 of 16 signs right, but a median error of 53%, where 50% was allowed. That covers only the hosts Al, Fe, Ni, Cu, Ag, Ta and W. In a test with embedded-atom potentials, this cell bound a vacancy 35% more strongly in Mg and 9% more strongly in Zr than a cell over twice as wide. In 5 DFT repeats, a line at least half as long again changed the binding by 0.015 eV (3%) on average. In 11 random cases, a search twice as wide and from another seed changed none by over 0.03 eV (3%). On nine bindings in Al, Cu, Mo and W, eight of them in smaller cells, r²SCAN in VASP differed by 0.012 eV (2%) on average, and by at most 0.035 eV (9%). On 27 in Al, Nb and Ta it differed by 0.029 eV (4%) on average, and most for Fe, whose moments differed too: by 0.12 eV (14%) in Ta, and by 0.23 eV in Nb, where our DFT code found no binding. In 58 tests of r²SCAN, PBEsol and RPBE on small cells, these settings gave forces within 0.5% of those at 600 eV with the default cores.", "binding_energy_eV": {"PBEsol": 0.74, "r²SCAN": 0.77, "RPBE": 0.67}, "agreement": "All find attraction. They span 0.10 eV, or 14% of their mean size.", "by_place": {"about": "PBEsol's binding at each unlike place that it relaxed, on the relaxations' mesh, plus the finer meshes' change of the best place's binding. So the other rows can be 0.1 eV off.", "columns": ["x from the core's middle (Å)", "y", "the clean site's volume (% over the crystal's)", "nearest atoms", "binding (eV)"], "rows": [[1.5, -0.6, -2.6, "11 Ru at 2.44–2.74 Å", 0.74], [-2.2, -0.5, -2.1, "11 Ru at 2.45–2.86 Å", 0.68], [-3.5, -0.5, -2.5, "11 Ru at 2.44–2.73 Å", 0.63], [-2.3, -2.6, -5.0, "12 Ru at 2.52–2.68 Å", 0.37], [8.3, -10.9, -0.2, "12 Ru at 2.60–2.67 Å", 0.01, "between the dislocations"], [3.4, 1.8, 12.0, "11 Ru at 2.53–2.98 Å", -0.06]]}, "structures_in_PBEsol": {"about": "Of the main states. Atoms are given in Å from the guest, with z along the line, and at the core y normal to (0001). The crystal's nearest neighbours are 2.66 Å apart. A Löwdin charge depends on its basis, and suits only a comparison of the two places.", "clean_core": {"atoms_unlike_the_crystal's_by_common_neighbour_analysis_in_4.66_ang_of_line": {"fcc": 4, "other": 10}}, "at_the_core": {"ang_from_the_core's_middle": 1.6, "side": "the extra half-plane's (compressed)", "clean_site's_Voronoi_volume_percent_over_the_crystal's": -2.6, "nearest_atoms": "11 Ru at 2.44–2.74 Å", "ang_off_its_site": 0.11, "host_atoms_that_moved_over_0.3_bonds": 0, "Lowdin_charge_e": 0.35, "moment_added_to_the_cell_muB": 0.0, "atoms": ["Co 0.00 0.00 0.00", "Ru -2.43 0.07 -0.05", "Ru 2.43 0.19 0.04", "Ru -1.22 -2.05 0.81", "Ru 0.04 -2.03 -1.49", "Ru 0.26 2.30 1.08", "Ru 1.33 -2.02 0.84", "Ru -1.21 0.11 2.26", "Ru 1.22 0.10 -2.27", "Ru 1.23 0.08 2.31", "Ru -1.25 0.10 -2.39", "Ru -0.88 2.29 -1.22", "Ru 1.87 2.39 -1.34", "Ru -2.51 -2.04 -1.52", "Ru 2.62 -1.94 -1.47", "Ru -2.49 2.36 1.08", "Ru 0.06 -2.04 3.15"]}, "in_the_perfect_crystal": {"nearest_atoms": "12 Ru at 2.61–2.67 Å", "ang_off_its_site": 0.0, "host_atoms_that_moved_over_0.3_bonds": 0, "Lowdin_charge_e": 0.36, "moment_added_to_the_cell_muB": 0.0, "atoms": ["Co 0.00 0.00 0.00", "Ru 0.00 2.11 1.53", "Ru 0.00 -2.11 1.53", "Ru 1.32 2.11 -0.77", "Ru 1.32 -2.11 -0.77", "Ru -1.33 -2.11 -0.77", "Ru -1.33 2.11 -0.77", "Ru 2.67 0.00 0.00", "Ru 1.33 0.00 -2.32", "Ru 1.33 0.00 2.32", "Ru -2.67 0.00 0.00", "Ru -1.34 0.00 -2.32", "Ru -1.34 0.00 2.32", "Ru 2.69 -2.12 1.55", "Ru 2.69 2.12 1.55", "Ru -2.69 -2.12 1.55", "Ru -2.69 2.12 1.55", "Ru 0.00 -2.12 -3.11", "Ru 0.00 2.12 -3.11"]}}, "run_times": ["PBEsol relaxation of the host alone in the dipole's cell, with a search for lower electronic states, in our DFT code (744 atoms): 293 s on one H200.", "a search of a defect's sites and shapes, with the learned potential PET-OMat, 2 runs (256 to 744 atoms): 68 to 140 s each on 16 vCPUs (AMD EPYC).", "PBEsol relaxation of the defect in the dipole's cell, with a search for lower electronic states, in our DFT code, 6 runs (744 atoms): 185 to 233 s each on one H100.", "PBEsol single point of the host alone in the dipole's cell, on a finer mesh, in our DFT code (744 atoms): 91 s on one H200.", "PBEsol single point of the defect in the dipole's cell, on a finer mesh, in our DFT code, 2 runs (744 atoms): 91 to 93 s each on one H200.", "r²SCAN single point of the defect in the dipole's cell, with a search for lower electronic states, in our DFT code (744 atoms): 187 s on one H100.", "r²SCAN single point of the host alone in the dipole's cell, with a search for lower electronic states, in our DFT code (744 atoms): 313 s on one H200.", "RPBE single point of the defect in the dipole's cell, with a search for lower electronic states, in our DFT code (744 atoms): 289 s on one H100.", "RPBE single point of the host alone in the dipole's cell, with a search for lower electronic states, in our DFT code (744 atoms): 185 s on one H200.", "PBEsol relaxation of the host alone in the perfect supercell, with a search for lower electronic states, in our DFT code (256 atoms): 671 s on 16 vCPUs (AMD EPYC).", "PBEsol relaxation of the defect in the perfect supercell, with a search for lower electronic states, in our DFT code (256 atoms): 927 s on 16 vCPUs (AMD EPYC).", "PBEsol single point of the host alone in the perfect supercell, on a finer mesh, in our DFT code (256 atoms): 28 s on one H200.", "PBEsol single point of the defect in the perfect supercell, on a finer mesh, in our DFT code (256 atoms): 29 s on one H100.", "r²SCAN single point of the defect in the perfect supercell, with a search for lower electronic states, in our DFT code (256 atoms): 960 s on 16 vCPUs (AMD EPYC).", "r²SCAN single point of the host alone in the perfect supercell, with a search for lower electronic states, in our DFT code (256 atoms): 1,040 s on 16 vCPUs (AMD EPYC).", "RPBE single point of the defect in the perfect supercell, with a search for lower electronic states, in our DFT code (256 atoms): 1,210 s on 16 vCPUs (AMD EPYC).", "RPBE single point of the host alone in the perfect supercell, with a search for lower electronic states, in our DFT code (256 atoms): 582 s on 16 vCPUs (AMD EPYC)."]}